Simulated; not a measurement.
{"material": "P6₃/mmc WS₂(0001) on P4₂/mnm MgF₂(101)", "family": "junctions of semiconductors and insulators", "design": {"substrate": "MgF2", "film": "WS2", "fit": 1}, "method": "One abrupt interface between two stoichiometric slabs in vacuum, at 0 K, with the film strained to the substrate. Indices are on the axes of each space group's standard setting. Each crystal was relaxed beforehand in r²SCAN+rVV10 in VASP. The learned potential PET-MAD ranked its faces and endings, and with D3 chose the arrangement, and but for magnetic metals and some other magnets set the film's thinning and inner displacements and each slab's far face, which DFT holds as they are. r²SCAN+rVV10 in our DFT code (PAW, 480 eV, dipole correction) relaxed up to 6 Å on each side of the interface, and the same atoms of each slab alone, for up to three pairs of endings. The values are those of the pair with the highest work of separation less the cost of its two cuts, which is the potential's less what the bare slabs gain in DFT. Band edges are those of the unstrained bulk crystals in HSE06, plus any spin–orbit shift from r²SCAN in VASP, lined up by the atoms' potentials in each slab's middle, and followed to the interface along any field there.", "check_against_measurements": {"summary": "The valence offsets were compared with published measurements on 103 pairs, whatever face was measured, and the conduction offsets on 40, many of them derived from measured gaps. They were 0.91 and 0.93 eV off (root mean square). Half of the valence offsets were within 0.38 eV, but 19 missed by over 1 eV, and the worst by 3.9 eV. Sorted afterwards, those with a face that is said to be made neutral by a partly filled plane, or with a warning of a field, did no better than predicting no change, and those with a gap of over 6 eV were about 1.2 eV off. The work and the dipole are unchecked. About a fifth of the library was added after this comparison: most of its magnets, ordered alloys and semimetals, every crystal of over 24 atoms, and those with Pr, Nd or a noble gas.", "properties": {"valence offset": {"bar": "missed, with a mean error in a change of 0.92 eV, against a bar of 0.35 and 1.76 for predicting no change", "least_change_taken_as_resolved": "0.95 eV"}, "conduction offset": {"bar": "missed, with a mean error in a change of 0.70 eV, against a bar of 0.35 and 1.42 for predicting no change", "least_change_taken_as_resolved": "0.95 eV"}}}, "warnings": ["Nothing tests how far the two crystals would react in time, or whether this interface could be grown. Other faces, endings or oxygen contents can give very different values."], "caution": "Some of these results are doubtful; see the notes after them.", "substrate": {"formula": "MgF2", "space_group": "P4_2/mnm", "lattice_lengths_A": [4.586, 4.586, 3.027], "face": "(101)", "cells_in_the_ending": 1, "outer_planes_before_relaxing": "F₂, Mg₂ at 0.8 Å, F₂ at 1.5 Å, F₂ at 2.5 Å", "on_the_relaxed_bare_face": "each element's outermost atom lies at a depth of 0.0 Å for F and 0.8 Å for Mg", "hse06_gap_eV": 9.63, "r2scan_rvv10_gap_without_spin_orbit_coupling_eV": 8.14, "spin_orbit_coupling_included": false, "bare_ionisation_energy_eV": 10.64, "bare_electron_affinity_eV": 1.01}, "film": {"formula": "WS2", "space_group": "P6_3/mmc", "lattice_lengths_A": [3.167, 3.167, 12.419], "face": "(0001)", "cells_in_the_ending": 1, "outer_planes_before_relaxing": "S, W at 1.6 Å", "on_the_relaxed_bare_face": "each element's outermost atom lies at a depth of 0.0 Å for S and 1.6 Å for W", "note": "The lattice lengths are the unstrained crystal's, and the bare levels the strained film's.", "hse06_gap_eV": 1.5, "r2scan_rvv10_gap_without_spin_orbit_coupling_eV": 1.11, "spin_orbit_coupling_included": true, "bare_ionisation_energy_eV": 5.35, "bare_electron_affinity_eV": 3.85}, "fit": "6 cells of WS₂(0001) on 2 of MgF₂(101), with [1-100] along [10-1], in 50.4 Å² and 168 atoms; the film is strained by +0.2% and −3.5% in the plane and +1.5% along its normal", "values": {"valence_offset_eV": 5.18, "conduction_offset_eV": -2.95, "work_of_separation_J_per_m2": 0.29, "shortest_distance_across_A": 2.99, "interface_dipole_eV": -0.11, "alignment": "straddling (type I), with the lower conduction edge in WS₂ and the higher valence edge in WS₂"}, "standard_errors": {}, "definitions": {"valence_offset_eV": "The film's valence edge less the substrate's.", "conduction_offset_eV": "The film's conduction edge less the substrate's.", "work_of_separation_J_per_m2": "The energy to part the interface into two relaxed slabs, with the film still strained.", "shortest_distance_across_A": "The shortest distance between an atom of the substrate and one of the film.", "interface_dipole_eV": "How far joining raises the film's levels against the substrate's, from where a common vacuum level puts them."}, "search": ["the learned potential PET-MAD, with D3's dispersion, relaxed 32 placings, and has a work of separation of 0.27 J/m² for this one", "MgF₂ ends, before relaxing and in one cell of its face, in F₂, Mg₂ at 0.8 Å, F₂ at 1.5 Å, F₂ at 2.5 Å", "WS₂ ends, before relaxing and in one cell of its face, in S, W at 1.6 Å"], "other_endings": [], "bonding": "shortest distance across 2.99 Å (S–F, the film's atom first); contacts within 1.17 times their covalent radii and 0.7 Å of both atoms' shortest: none", "structure": {"cell_A": [[0.0, 5.495, 0.0], [-9.173, 0.0, 0.0], [0.0, 0.0, 57.6]], "symbols": "F F Mg Mg F F F F Mg Mg F F F F Mg Mg F F F F Mg Mg F F F F Mg Mg F F F F Mg Mg F F F F Mg Mg F F F F Mg Mg F F F F Mg Mg F F F F Mg Mg F F F F Mg Mg F F F F Mg Mg F F F F Mg Mg F F F F Mg Mg F F F F Mg Mg F F F F Mg Mg F F S W S S W S S W S S W S S W S S W S S W S S W S S W S S W S S W S S W S S W S S W S S W S S W S S W S S W S S W S S W S S W S S W S S W S S W S", "substrate_atoms": 96, "positions_from_the_learned_potential_A": [[-3.21, 5.0, 6.97], [-3.68, 2.26, 6.98], [-4.46, 0.72, 7.76], [-2.42, 3.47, 7.76], [-1.4, 1.84, 8.43], [-0.9, 4.58, 8.43], [-3.2, 3.35, 9.55], [-3.68, 0.6, 9.55], [-4.61, 4.5, 10.26], [-2.27, 1.75, 10.26], [-1.4, 0.16, 11.03], [-0.9, 2.9, 11.03], [-3.2, 1.68, 12.04], [-3.68, 4.43, 12.04], [-4.59, 2.84, 12.8], [-2.29, 0.09, 12.8], [-1.39, 4.0, 13.57], [-0.9, 1.25, 13.57], [-3.2, 0.01, 14.56], [-3.68, 2.76, 14.56], [-4.59, 1.17, 15.33], [-2.29, 3.92, 15.33], [-1.39, 2.33, 16.09], [-0.9, 5.08, 16.09], [-3.2, 3.84, 17.09], [-3.68, 1.1, 17.09], [-4.59, 5.0, 17.86], [-2.29, 2.25, 17.86], [-1.39, 0.66, 18.62], [-0.9, 3.41, 18.62], [-3.2, 2.18, 19.62], [-3.68, 4.92, 19.62], [-4.59, 3.33, 20.38], [-2.29, 0.59, 20.38], [-1.4, 4.48, 21.15], [-0.89, 1.73, 21.15], [-3.18, 0.53, 22.17], [-3.7, 3.28, 22.17], [-4.57, 1.67, 22.92], [-2.31, 4.42, 22.92], [-1.41, 2.81, 23.63], [-0.89, 0.07, 23.63], [-3.18, 4.35, 24.75], [-3.71, 1.59, 24.77], [-4.71, 5.44, 25.42], [-2.19, 2.71, 25.42], [-1.37, 1.19, 26.17], [-0.93, 3.94, 26.17], [-7.79, 5.0, 6.97], [-8.26, 2.26, 6.98], [-9.04, 0.72, 7.76], [-7.01, 3.47, 7.76], [-5.99, 1.84, 8.43], [-5.48, 4.58, 8.43], [-7.78, 3.35, 9.55], [-8.27, 0.6, 9.55], [-0.02, 4.5, 10.26], [-6.86, 1.75, 10.26], [-5.98, 0.16, 11.03], [-5.48, 2.9, 11.03], [-7.78, 1.68, 12.04], [-8.27, 4.43, 12.04], [0.0, 2.84, 12.8], [-6.88, 0.09, 12.8], [-5.97, 4.0, 13.57], [-5.49, 1.25, 13.57], [-7.78, 0.01, 14.56], [-8.27, 2.76, 14.56], [0.0, 1.17, 15.33], [-6.88, 3.92, 15.33], [-5.97, 2.33, 16.09], [-5.49, 5.08, 16.09], [-7.78, 3.84, 17.09], [-8.27, 1.1, 17.09], [0.0, 5.0, 17.86], [-6.88, 2.25, 17.86], [-5.97, 0.66, 18.62], [-5.49, 3.41, 18.62], [-7.78, 2.18, 19.62], [-8.27, 4.92, 19.62], [0.0, 3.33, 20.38], [-6.88, 0.59, 20.38], [-5.99, 4.48, 21.15], [-5.47, 1.73, 21.15], [-7.77, 0.53, 22.17], [-8.29, 3.28, 22.17], [-9.16, 1.67, 22.92], [-6.9, 4.42, 22.92], [-5.99, 2.81, 23.62], [-5.48, 0.07, 23.63], [-7.76, 4.34, 24.77], [-8.28, 1.6, 24.75], [-0.1, 5.46, 25.42], [-6.75, 2.69, 25.41], [-6.01, 1.12, 26.17], [-5.45, 3.87, 26.17], [-6.49, 0.82, 50.63], [-4.96, 1.74, 49.05], [-6.49, 0.81, 47.47], [-4.96, 1.74, 44.41], [-6.49, 0.81, 42.83], [-4.96, 1.74, 41.25], [-6.48, 0.82, 38.1], [-4.96, 1.74, 36.52], [-6.48, 0.81, 34.94], [-4.97, 5.37, 31.92], [-6.49, 4.44, 30.34], [-4.95, 5.37, 28.78], [-0.38, 0.82, 50.63], [-8.02, 1.74, 49.05], [-0.38, 0.81, 47.47], [-8.01, 1.74, 44.41], [-0.37, 0.81, 42.83], [-8.01, 1.74, 41.25], [-0.37, 0.82, 38.1], [-8.01, 1.74, 36.52], [-0.37, 0.81, 34.94], [-8.02, 5.36, 31.93], [-0.38, 4.44, 30.36], [-8.03, 5.37, 28.76], [-8.02, 3.56, 50.63], [-6.49, 4.49, 49.05], [-8.02, 3.56, 47.47], [-6.48, 4.48, 44.41], [-8.01, 3.56, 42.83], [-6.49, 4.49, 41.25], [-8.01, 3.56, 38.1], [-6.48, 4.49, 36.52], [-8.01, 3.56, 34.94], [-6.49, 2.62, 31.92], [-8.02, 1.69, 30.36], [-6.5, 2.62, 28.78], [-3.43, 0.82, 50.63], [-1.91, 1.74, 49.05], [-3.43, 0.81, 47.47], [-1.9, 1.74, 44.41], [-3.43, 0.81, 42.83], [-1.9, 1.74, 41.25], [-3.43, 0.82, 38.1], [-1.9, 1.74, 36.52], [-3.43, 0.81, 34.94], [-1.91, 5.36, 31.94], [-3.43, 4.43, 30.36], [-1.91, 5.36, 28.79], [-1.9, 3.56, 50.63], [-0.38, 4.49, 49.05], [-1.91, 3.56, 47.47], [-0.37, 4.48, 44.41], [-1.9, 3.56, 42.83], [-0.37, 4.49, 41.25], [-1.9, 3.56, 38.1], [-0.37, 4.49, 36.52], [-1.9, 3.56, 34.94], [-0.38, 2.62, 31.94], [-1.91, 1.69, 30.36], [-0.37, 2.61, 28.79], [-4.96, 3.56, 50.63], [-3.44, 4.49, 49.05], [-4.96, 3.56, 47.47], [-3.43, 4.48, 44.41], [-4.96, 3.56, 42.83], [-3.43, 4.49, 41.25], [-4.95, 3.56, 38.1], [-3.43, 4.49, 36.52], [-4.95, 3.56, 34.94], [-3.44, 2.62, 31.93], [-4.96, 1.69, 30.34], [-3.42, 2.62, 28.76]], "relaxed_positions_A": [[-3.21, 5.0, 6.97], [-3.68, 2.26, 6.98], [-4.46, 0.72, 7.76], [-2.42, 3.47, 7.76], [-1.4, 1.84, 8.43], [-0.9, 4.58, 8.43], [-3.2, 3.35, 9.55], [-3.68, 0.6, 9.55], [-4.61, 4.5, 10.26], [-2.27, 1.75, 10.26], [-1.4, 0.16, 11.03], [-0.9, 2.9, 11.03], [-3.2, 1.68, 12.04], [-3.68, 4.43, 12.04], [-4.59, 2.84, 12.8], [-2.29, 0.09, 12.8], [-1.39, 4.0, 13.57], [-0.9, 1.25, 13.57], [-3.2, 0.01, 14.56], [-3.68, 2.76, 14.56], [-4.59, 1.17, 15.33], [-2.29, 3.92, 15.33], [-1.39, 2.33, 16.09], [-0.9, 5.08, 16.09], [-3.2, 3.84, 17.09], [-3.68, 1.1, 17.09], [-4.59, 5.0, 17.86], [-2.29, 2.25, 17.86], [-1.39, 0.66, 18.62], [-0.9, 3.41, 18.62], [-3.2, 2.18, 19.62], [-3.68, 4.92, 19.62], [-4.59, 3.33, 20.38], [-2.29, 0.59, 20.38], [-1.41, 4.48, 21.15], [-0.89, 1.73, 21.15], [-3.18, 0.53, 22.17], [-3.7, 3.28, 22.16], [-4.57, 1.67, 22.93], [-2.31, 4.42, 22.93], [-1.41, 2.81, 23.63], [-0.88, 0.06, 23.63], [-3.18, 4.35, 24.75], [-3.71, 1.59, 24.77], [-4.71, 5.43, 25.42], [-2.19, 2.71, 25.43], [-1.37, 1.18, 26.17], [-0.92, 3.92, 26.17], [-7.79, 5.0, 6.97], [-8.26, 2.26, 6.98], [-9.04, 0.72, 7.76], [-7.01, 3.47, 7.76], [-5.99, 1.84, 8.43], [-5.48, 4.58, 8.43], [-7.78, 3.35, 9.55], [-8.27, 0.6, 9.55], [-0.02, 4.5, 10.26], [-6.86, 1.75, 10.26], [-5.98, 0.16, 11.03], [-5.48, 2.9, 11.03], [-7.78, 1.68, 12.04], [-8.27, 4.43, 12.04], [0.0, 2.84, 12.8], [-6.88, 0.09, 12.8], [-5.97, 4.0, 13.57], [-5.49, 1.25, 13.57], [-7.78, 0.01, 14.56], [-8.27, 2.76, 14.56], [0.0, 1.17, 15.33], [-6.88, 3.92, 15.33], [-5.97, 2.33, 16.09], [-5.49, 5.08, 16.09], [-7.78, 3.84, 17.09], [-8.27, 1.1, 17.09], [0.0, 5.0, 17.86], [-6.88, 2.25, 17.86], [-5.97, 0.66, 18.62], [-5.49, 3.41, 18.62], [-7.78, 2.18, 19.62], [-8.27, 4.92, 19.62], [0.0, 3.33, 20.38], [-6.88, 0.59, 20.38], [-6.0, 4.48, 21.15], [-5.47, 1.73, 21.15], [-7.77, 0.53, 22.16], [-8.29, 3.28, 22.17], [-9.16, 1.68, 22.93], [-6.9, 4.42, 22.93], [-5.99, 2.81, 23.63], [-5.47, 0.06, 23.63], [-7.76, 4.34, 24.77], [-8.28, 1.6, 24.75], [-0.1, 5.46, 25.43], [-6.76, 2.69, 25.42], [-6.01, 1.11, 26.16], [-5.45, 3.86, 26.16], [-6.5, 0.85, 50.86], [-4.97, 1.77, 49.28], [-6.5, 0.85, 47.7], [-4.96, 1.77, 44.64], [-6.49, 0.85, 43.07], [-4.96, 1.77, 41.49], [-6.49, 0.85, 38.33], [-4.96, 1.77, 36.76], [-6.49, 0.85, 35.18], [-4.96, 5.36, 31.94], [-6.49, 4.43, 30.36], [-4.95, 5.36, 28.79], [-0.38, 0.85, 50.86], [-8.03, 1.77, 49.28], [-0.38, 0.85, 47.7], [-8.02, 1.77, 44.64], [-0.38, 0.85, 43.07], [-8.02, 1.77, 41.49], [-0.38, 0.85, 38.33], [-8.02, 1.77, 36.76], [-0.38, 0.85, 35.18], [-8.01, 5.35, 31.95], [-0.37, 4.42, 30.37], [-8.03, 5.35, 28.77], [-8.03, 3.6, 50.86], [-6.5, 4.52, 49.28], [-8.03, 3.6, 47.7], [-6.49, 4.52, 44.64], [-8.02, 3.59, 43.07], [-6.49, 4.52, 41.49], [-8.02, 3.6, 38.33], [-6.49, 4.52, 36.76], [-8.02, 3.6, 35.18], [-6.49, 2.61, 31.94], [-8.02, 1.68, 30.37], [-6.5, 2.61, 28.79], [-3.44, 0.85, 50.86], [-1.91, 1.77, 49.28], [-3.44, 0.85, 47.7], [-1.91, 1.77, 44.64], [-3.44, 0.85, 43.07], [-1.91, 1.77, 41.49], [-3.43, 0.85, 38.33], [-1.9, 1.77, 36.76], [-3.43, 0.85, 35.18], [-1.9, 5.35, 31.95], [-3.43, 4.43, 30.37], [-1.91, 5.35, 28.8], [-1.91, 3.6, 50.86], [-0.38, 4.52, 49.28], [-1.91, 3.6, 47.7], [-0.38, 4.52, 44.64], [-1.91, 3.59, 43.07], [-0.38, 4.52, 41.49], [-1.9, 3.6, 38.33], [-0.38, 4.52, 36.76], [-1.9, 3.6, 35.18], [-0.37, 2.6, 31.95], [-1.9, 1.68, 30.37], [-0.37, 2.6, 28.8], [-4.97, 3.6, 50.86], [-3.44, 4.52, 49.28], [-4.97, 3.6, 47.7], [-3.43, 4.52, 44.64], [-4.96, 3.59, 43.07], [-3.43, 4.52, 41.49], [-4.96, 3.6, 38.33], [-3.43, 4.52, 36.76], [-4.96, 3.6, 35.18], [-3.43, 2.6, 31.95], [-4.96, 1.68, 30.36], [-3.42, 2.61, 28.77]], "largest_force_eV_per_A": 0.029}, "notes_on_the_results": {"warnings": ["The joined cell has rearranged, moving an atom of W in WS₂ by 1.9 Å, and another search could end elsewhere.", "Alone, the slab of WS₂ has rearranged, moving an atom of W by 1.8 Å, much as in the joined cell. Its bare levels are that slab's, and the work is measured against it."]}, "run_times": ["structure search with the learned potential PET-MAD and D3 (168 atoms): 257 s on 16 vCPUs (AMD EPYC).", "r²SCAN+rVV10 potentials and edges of a bulk crystal in our DFT code, 2 runs (6 atoms): 3 to 7 s each on 16 vCPUs (AMD EPYC).", "HSE06 band edges of a bulk crystal in our DFT code, 2 runs (6 atoms): 5 to 10 s each on 16 vCPUs (AMD EPYC, Intel Xeon).", "r²SCAN+rVV10 relaxation of a slab in our DFT code, 3 runs (72 to 168 atoms): 51 to 411 s each on 16 vCPUs (AMD EPYC, Intel Xeon).", "r²SCAN+rVV10 single point of a slab in our DFT code, 3 runs (72 to 168 atoms): 24 to 123 s each on 16 vCPUs (AMD EPYC)."]}